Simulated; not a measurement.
{"series": "The size of a vacancy of B in crystals with a gap, at the charge -1", "what_changes": "the host", "about": "These values are gathered from the members' own records, and the series may have further members that aren't given here. A pair of members is compared in the methods that have both. The methods disagree on it if two put it in opposite orders, each by more than any stated margin, and it's otherwise too close to tell if one is within that margin. Signs are counted likewise. A percentage is null where the mean size is within the margin. Agreement between methods doesn't show that they're right.", "quantities": [{"quantity": "the relaxation volume with the Fermi level tied to the valence band's edge, in Å³", "methods_and_checks": ["Plane-wave PAW DFT, from supercells' stresses, with each method on its own lattice. Against measurements, and as a share of their mean size, HSE06 missed the volumes of 12 dopants in Si, Ge, GaAs and diamond by 20% on average, the pressure shifts of 16 levels in Si, Ge, GaAs and InP by 19%, and the traceless dipoles of 6 defects in Si and diamond by 26%, with every clear sign right. Most of those levels' shifts are largely the band's own. No other host was checked, and so no oxide or nitride."], "members": [{"member": "zinc-blende BAs", "HSE06": -1.8, "DD-r²SCAN": -1.5, "r²SCAN": -1.5}, {"member": "zinc-blende BN", "HSE06": 1.7, "DD-r²SCAN": 1.7, "r²SCAN": 1.7}], "agreement": {"margin": 0.7, "all methods": {"on_each_member's_sign": {"agree": 2, "disagree": 0}, "on_each_pair's_order": {"agree": 1, "disagree": 0}}, "DD-r²SCAN against HSE06": {"on_each_member's_sign": {"agree": 2, "disagree": 0}, "on_each_pair's_order": {"agree": 1, "disagree": 0}, "mean_difference": 0.15, "mean_absolute_difference_as_percent_of_the_mean_size": 8.6, "mean_absolute_difference_in_changes_between_members_as_percent_of_their_mean_size": 8.6}, "r²SCAN against HSE06": {"on_each_member's_sign": {"agree": 2, "disagree": 0}, "on_each_pair's_order": {"agree": 1, "disagree": 0}, "mean_difference": 0.15, "mean_absolute_difference_as_percent_of_the_mean_size": 8.6, "mean_absolute_difference_in_changes_between_members_as_percent_of_their_mean_size": 8.6}}}]}